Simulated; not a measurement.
{"formula": "SrNb5O13", "space_group": "Pbcm", "property": "magnetic ground state among collinear orders", "method": {"name": "r²SCAN", "program": "dft", "known_error": "On oxides and halides that come out as metals without a U in our tests, it told rightly whether a magnet has a net moment or is an antiferromagnet in 25 of 44, and gave moments to 32 of 38 that have no magnetic order. Its competing phases and elements may have used any of our builds. Put on one zero, their energies agreed within 0.13 meV per atom in nine of ten, but about one magnetic run in fifty ended in another state."}, "notes": ["The moments are spins alone, and a site's is that within a sphere whose radius is about 0.4 of its atom's shortest bond.", "A label such as Nb2 counts that element's sites, in the structure's order.", "The polarisation is averaged over about 0.1 eV.", "Without a U, r²SCAN can turn an insulating oxide or halide with moments into a metal.", "r²SCAN can give a metal moments that are too large, or that the real one lacks, and can choose the wrong order."], "caution": "Some of these results are doubtful; see the notes after them.", "structure": {"cell": {"a": 5.666, "b": 10.82, "c": 16.287}, "sites": [["Sr", "4d", 0.2314, 0.1702, 0.25], ["Nb", "4c", 0.3178, 0.25, 0], ["Nb", "8e", 0.1674, 0.5627, 0.0799], ["Nb", "8e", 0.3331, 0.6336, 0.6365], ["O", "4d", 0.3932, 0.8296, 0.25], ["O", "8e", 0.0929, 0.5112, 0.6493], ["O", "8e", 0.1162, 0.7178, 0.1305], ["O", "8e", 0.1269, 0.104, 0.5062], ["O", "8e", 0.3628, 0.6265, 0.5113], ["O", "8e", 0.396, 0.2462, 0.1141], ["O", "8e", 0.4148, 0.0001, 0.6402]], "relaxed_in": "r²SCAN", "starting_structure": "a guess, made by putting other elements into another crystal's structure, and relaxing or resizing it with learned potentials"}, "values": {"magnetic_order": "ferromagnetic", "kind_of_order_is_decided_in_this_method": false, "net_moment_μB_per_formula_unit": 0.98, "magnetisation_T": 0.046, "site_moments_μB": {"Nb2": 0.08, "Nb3": 0.16}, "spin_polarisation_at_fermi_level_percent": 63, "list_of_orders": [{"order": "parallel spins", "energy_meV_per_magnetic_atom": 0}, {"order": "no moments", "energy_meV_per_magnetic_atom": 12.0}]}, "ground_state": {"method": "r²SCAN", "program": "dft", "energy_above_hull_meV_per_atom": 22}, "notes_on_the_results": {"notes": ["By their coarse meshes of k-points, the list's energies can be several meV off.", "The magnetic order is undecided, since a rougher run with opposed spins, which are slight within the atomic spheres, ended near or below parallel spins and wasn't followed up. The values are for the lowest of the other states. The pairs that O bridges at over 140° are Nb–O–Nb at 3.66 Å (141°) and 3.70 Å (148°).", "No state is clearly lower than this one, of those found from 14 collinear starts. The list's distances and energies, per magnetic atom, are from rougher runs with fewer k-points, on the structure relaxed from parallel spins. With the two compared states relaxed and with the full k-points, the best other state lies 11.2 meV per magnetic atom higher. One rougher run, whose opposed spins are slight within the atomic spheres, ended 2.0 meV per magnetic atom above parallel spins, and isn't counted among the other states. So parallel spins may lead by less or not at all. The atoms that count as magnetic here are 4/5 of the Nb.", "The minority spin has a gap of 3.46 eV, with the Fermi level within 0.05 eV of its upper edge."]}}